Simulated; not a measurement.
{"formula": "YMn6Si6", "space_group": "P6/mmm", "property": "altermagnetism and spin splitting", "method": {"name": "r²SCAN", "program": "dft", "known_error": "Its classing of a given order agreed with a second analysis for all 137 antiferromagnets in our tests, so it is as sure as the calculated order and structure."}, "notes": ["The remaining notes are on the crystal's structure and ground state.", "r²SCAN can give a metal moments that are too large, or that the real one lacks, and can choose the wrong order."], "values": {"is_altermagnet": false, "largest_spin_moment_within_a_sphere_μB": 2.25, "best_other_order_less_best_altermagnet_meV_per_magnetic_atom": -184}, "structure": {"cell": {"a": 5.053, "c": 7.89}, "sites": [["Y", "1a", 0, 0, 0], ["Mn", "6i", 0.5, 0, 0.2521], ["Si", "2c", "1/3", "2/3", 0], ["Si", "2d", "1/3", "2/3", 0.5], ["Si", "2e", 0, 0, 0.3497]], "relaxed_in": "r²SCAN", "starting_structure": "a guess, made by putting other elements into another crystal's structure, and relaxing or resizing it with learned potentials"}, "ground_state": {"method": "r²SCAN", "program": "dft", "energy_above_hull_meV_per_atom": 45, "magnetic_order": "antiferromagnetic"}, "notes_on_the_results": {"notes": ["In the calculated order, spins are parallel out to 3.91 Å, and opposed in all of the Mn–Mn pairs at 3.98 Å and in none at 4.38 Å. The real crystal's pattern can be another.", "It isn't an altermagnet, since a translation takes one spin's atoms to the other's, which makes the two spins' bands the same at every k-point. Of the orders that were searched, the best altermagnet lies 184 meV per Mn higher. That compares the best order of each sort on the structure and k-points of the search's rougher runs, and so leaves out what each gains by relaxing."]}}